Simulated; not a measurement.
{"formula": "Ra3Bi2O6", "space_group": "I4/mmm", "property": "orbital make-up of the electronic states", "method": {"name": "r²SCAN, with Löwdin's projections of the states", "program": "our DFT code", "known_error": "In our tests on 61 crystals, our DFT code and VASP agreed within 0.05 eV on a centre and 1 point on a share nine times in ten, but another choice of orbitals often changes a share by 10 to 60% of itself, and typically moves a centre by 0.1 eV, or by 0.3 for an early metal's d and 0.7 for a metal's p."}, "notes": ["Our DFT code projects the states on free atoms' orbitals, made orthogonal by Löwdin's method, and our own script averages over energy, so counts and shares are approximate.", "A shell's centre is the mean energy of the middle 80% of its filled states, over all its element's atoms, and its marks are the means around their 10% and 90% points. Its count includes its share of the bonds, so a formally empty shell has one too.", "What a shell has below the lowest energy that is counted, as in the 2s bands of N, O and F, is left out, so its count can be short.", "Energies are from the valence-band top, and states are counted down to −12 eV, or −17 for Bi 6s. A shell may have gaps between its marks, so its centre is a mean and needn't be a level. Weight in a distant band can pull a mark far out, and the centre too.", "The shares of the highest filled and the lowest empty state are means over any states that are degenerate with them. Those within 0.3 eV can differ, since a flatter band nearby can outweigh that state.", "The rest of the states lies in shells that aren't named, such as most elements' outer s, or in no orbital, as between the atoms. Most metals' empty p shells aren't projected on, so their neighbours' counts and shares take in part of that weight.", "The empty d shell of Ra is projected on for the shares, and not for the counts.", "The d shell of Ra is wide enough to take in part of the neighbours' states, so its weight in the filled states can be too high.", "These states are calculated without spin–orbit coupling, which would split Bi 6p.", "The remaining notes are on the crystal's structure and ground state.", "Nearly all the compounds of Ra from which the hull is built are copies of like elements' compounds, so a missing competing phase is likelier than usual."], "values": {"filled_shells": {"Bi 6s": {"electrons_per_atom": 1.6, "centre_eV": -9.7, "lower_mark_eV": -12.0, "upper_mark_eV": -2.1}, "Bi 6p": {"electrons_per_atom": 1.5, "centre_eV": -4.9, "lower_mark_eV": -6.7, "upper_mark_eV": -2.3}, "O 2p": {"electrons_per_atom": 5.1, "centre_eV": -3.62, "lower_mark_eV": -5.6, "upper_mark_eV": -2.5}}, "shares_within_0.3_eV_of_the_valence_band_top_percent": {"O 2p": 59, "Bi 6s": 23, "Bi 6p": 13, "Ra 6d": 2, "the rest": 3}, "shares_within_0.3_eV_of_the_conduction_band_bottom_percent": {"Ra 6d": 34, "Bi 6p": 26, "O 2p": 19, "Bi 6s": 12, "the rest": 9}, "shares_of_the_highest_filled_state_percent": {"O 2p": 61, "Bi 6s": 25, "Bi 6p": 11, "Ra 6d": 1, "the rest": 2}, "shares_of_the_lowest_empty_state_percent": {"Ra 6d": 35, "Bi 6p": 27, "O 2p": 18, "Bi 6s": 11, "the rest": 9}}, "structure": {"cell": {"a": 4.605, "c": 21.055}, "sites": [["Ra", "2a", 0, 0, 0], ["Ra", "4e", 0, 0, 0.1811], ["Bi", "4e", 0, 0, 0.4062], ["O", "4e", 0, 0, 0.307], ["O", "8g", 0, 0.5, 0.093]], "relaxed_in": "r²SCAN", "starting_structure": "a guess, made by putting other elements into another crystal's structure, with its cell estimated from like compounds, by learned potentials and a fit to DFT's volumes"}, "ground_state": {"method": "r²SCAN", "program": "our DFT code", "energy_above_hull_meV_per_atom": 0, "magnetic_order": "none"}, "notes_on_the_results": {"notes": ["The remaining notes are on the crystal's structure and ground state.", "At its size, the gap in r²SCAN is typically 20 to 40% too narrow, by our tests, and can be under half the real one."]}, "run_times": {"this_property": ["Our DFT code, r²SCAN single point with density of states, 2 runs (11 atoms, 6×6×6 k-mesh, 13×13×13 k-mesh for the density of states): 25 to 40 s each on 16 vCPUs (Intel Xeon).", "Of these, the runs added for the analysis of the shells (methods run: r²SCAN) used 6.7 vCPU-minutes.", "Of these, the runs added for the analysis of the band edges (methods run: r²SCAN) used 11 vCPU-minutes.", "A calculation may also rest on runs that weren't added for it."]}}